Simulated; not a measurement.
{"formula": "CuScS2", "space_group": "C2/m", "property": "infrared spectrum", "method": {"name": "r²SCAN, from the harmonic vibrations at Γ and the Born charges", "program": "dft", "known_error": "In our tests of r²SCAN on 200 measured infrared and Raman lines of 41 crystals, half of the frequencies were within 1.6% and nine in ten within 7%, soft ones worst, but no intensity was compared with a measurement."}, "notes": ["By symmetry, the optical modes are 8Ag + 4Bg, seen in Raman spectra alone; and 3Au + 6Bu, seen in infrared spectra alone.", "Only a few kinds of bond are examined in naming a mode's motion, so it may also stretch others.", "The lines are at their harmonic, transverse frequencies. Stability away from Γ wasn't calculated. Intensities are areas, averaged over directions and for a mole of the formula as it's written. A relative one has the largest as 100, and is null where symmetry forbids the line. Brackets give the direction of the field that is absorbed. Only the main shares of the kinetic energy are given.", "The remaining notes are on the crystal's structure and ground state.", "r²SCAN puts Cu's and Ag's filled d levels too high, so such a compound's gap is typically 0.6 to 1.1 eV too narrow, and can close."], "values": {"infrared_active_lines": 9, "strongest_line_cm-1": 234, "its_intensity_km_per_mol": 812, "total_intensity_km_per_mol": 2044, "highest_polar_longitudinal_frequency_cm-1": 376, "lines": [{"frequency_cm-1": 88, "symmetry": "Bg", "relative_intensity": null, "raman_active": true, "kinetic_energy": "Cu 85%"}, {"frequency_cm-1": 97, "symmetry": "Ag", "relative_intensity": null, "raman_active": true, "kinetic_energy": "Cu 94%"}, {"frequency_cm-1": 108, "symmetry": "Ag", "relative_intensity": null, "raman_active": true, "kinetic_energy": "Cu 61%, Sc 20%, S 19%"}, {"frequency_cm-1": 113, "symmetry": "Bu (⊥ b)", "relative_intensity": 1, "raman_active": false, "kinetic_energy": "Cu 60%, Sc 27%"}, {"frequency_cm-1": 117, "symmetry": "Au (∥ b)", "relative_intensity": 3, "raman_active": false, "kinetic_energy": "Cu 52%, Sc 29%, S 19%"}, {"frequency_cm-1": 137, "symmetry": "Bg", "relative_intensity": null, "raman_active": true, "kinetic_energy": "Sc 61%, S 35%"}, {"frequency_cm-1": 154, "symmetry": "Ag", "relative_intensity": null, "raman_active": true, "kinetic_energy": "Sc 71%, Cu 22%"}, {"frequency_cm-1": 171, "symmetry": "Bu (⊥ b)", "relative_intensity": 0, "raman_active": false, "kinetic_energy": "Cu 56%, S 29%"}, {"frequency_cm-1": 195, "symmetry": "Ag", "relative_intensity": null, "raman_active": true, "kinetic_energy": "S 69%, Sc 24%"}, {"frequency_cm-1": 228, "symmetry": "Au (∥ b)", "relative_intensity": 66, "raman_active": false, "kinetic_energy": "S 59%, Sc 41%"}, {"frequency_cm-1": 228, "symmetry": "Bg", "relative_intensity": null, "raman_active": true, "kinetic_energy": "S 64%, Sc 36%"}, {"frequency_cm-1": 234, "symmetry": "Bu (⊥ b)", "relative_intensity": 100, "raman_active": false, "kinetic_energy": "S 53%, Sc 45%"}, {"frequency_cm-1": 259, "symmetry": "Ag", "relative_intensity": null, "raman_active": true, "kinetic_energy": "S 78%", "motion": "stretches Cu–S"}, {"frequency_cm-1": 272, "symmetry": "Bu (⊥ b)", "relative_intensity": 0, "raman_active": false, "kinetic_energy": "S 81%", "motion": "stretches Cu–S"}, {"frequency_cm-1": 285, "symmetry": "Ag", "relative_intensity": null, "raman_active": true, "kinetic_energy": "S 86%"}, {"frequency_cm-1": 291, "symmetry": "Au (∥ b)", "relative_intensity": 33, "raman_active": false, "kinetic_energy": "S 85%", "motion": "stretches Cu–S"}, {"frequency_cm-1": 295, "symmetry": "Bg", "relative_intensity": null, "raman_active": true, "kinetic_energy": "S 89%", "motion": "stretches Cu–S"}, {"frequency_cm-1": 304, "symmetry": "Ag", "relative_intensity": null, "raman_active": true, "kinetic_energy": "Sc 55%, S 45%"}, {"frequency_cm-1": 322, "symmetry": "Bu (⊥ b)", "relative_intensity": 2, "raman_active": false, "kinetic_energy": "S 98%"}, {"frequency_cm-1": 336, "symmetry": "Bu (⊥ b)", "relative_intensity": 45, "raman_active": false, "kinetic_energy": "S 51%, Sc 48%"}, {"frequency_cm-1": 355, "symmetry": "Ag", "relative_intensity": null, "raman_active": true, "kinetic_energy": "S 91%", "motion": "stretches Cu–S"}]}, "structure": {"cell": {"a": 13.703, "b": 3.73, "c": 6.441, "beta": 118.02}, "sites": [["Cu", "4i", 0.0573, 0, 0.3806], ["Sc", "4i", 0.2522, 0, 0.2557], ["S", "4i", 0.1316, 0, 0.7979], ["S", "4i", 0.3713, 0, 0.7061]], "relaxed_in": "r²SCAN", "starting_structure": "a guess, made by putting other elements into another crystal's structure, and relaxing or resizing it with learned potentials"}, "ground_state": {"method": "r²SCAN", "program": "dft", "energy_above_hull_meV_per_atom": 0, "magnetic_order": "none"}, "notes_on_the_results": {"notes": ["The Born charges, as means over directions and each element's atoms, are 0.56 for Cu, 3.96 for Sc and −2.26 for S. A line's dipole needn't follow from the mean Born charges, since their principal values run from 2.96 to 4.48 for Sc and from −2.85 to −1.45 for S."]}, "run_times": {"this_property": ["r²SCAN DFPT Γ-point phonons, permittivity and Born charges with their ground state (8 atoms, 160 k-points, further k-points of its own for the field's response): 49 s on 16 vCPUs (AMD EPYC)."]}}